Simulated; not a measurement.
{"formula": "AgInGa4Te8", "space_group": "C2", "property": "Pockels effect", "method": {"name": "r²SCAN perturbation theory for χ⁽²⁾, the Raman tensors and the Born charges, and r²SCAN+rVV10 finite displacements for the vibrations at Γ, in a clamped cell at 0 K and at low optical frequency", "program": "The DFT code, with our own scripts for combining those by Veithen, Gonze and Ghosez's formula", "known_error": "The error of these figures isn't known, since our tests against measurement counted no such run."}, "notes": ["The values leave out spin–orbit coupling.", "The remaining notes are on the crystal's structure and ground state.", "r²SCAN+rVV10 puts Cu's and Ag's filled d levels too high, so such a compound's gap is typically 0.6 to 1.1 eV too narrow, and can close.", "With spin–orbit coupling a gap in r²SCAN+rVV10 is usually too narrow, so it needn't be nearer the real one than the gap without."], "caution": "Some of these results are doubtful; see the notes after them.", "values": {"largest_r_pm_per_V": null, "largest_n3r_pm_per_V": null, "largest_n3r_over_the_permittivity_along_the_field_pm_per_V": null}, "structure": {"cell": {"a": 8.652, "b": 11.828, "c": 8.65, "beta": 90.25}, "sites": [["Ag", "2a", 0, 0, 0], ["In", "2b", 0, 0.5052, 0.5], ["Ga", "2a", 0, 0.5145, 0], ["Ga", "2b", 0, 0.99, 0.5], ["Ga", "4c", 0.2379, 0.7528, 0.2463], ["Te", "4c", 0.0079, 0.366, 0.2352], ["Te", "4c", 0.0204, 0.8635, 0.7429], ["Te", "4c", 0.2319, 0.1395, 0.4861], ["Te", "4c", 0.2452, 0.6398, 0.9879]], "relaxed_in": "r²SCAN+rVV10", "starting_structure": "a guess, made by putting other elements into another crystal's structure, and relaxing or resizing it with learned potentials"}, "ground_state": {"method": "r²SCAN+rVV10", "program": "dft", "energy_above_hull_meV_per_atom": 0, "magnetic_order": "none"}, "notes_on_the_results": {"notes": ["This run failed a check, so its figures are only in these notes, as calculated, and aren't given as values. In r²SCAN+rVV10 the least direct gap is only 0.57 eV, under our limit of 0.7 eV, below which a response of third order depends strongly on the gap, and may not be converged.", "The electrons' response keeps r²SCAN's own gap, which is about 0.6 eV on its k-mesh, though a mesh can miss the band edges. The cell is clamped, as above its acoustic resonances, so the part that a piezoelectric strain adds is left out.", "r in pm/V, with its electrons' and its ions' parts in brackets, and x, y and z along a, b and c: r₄₃ = +6.24 (+5.52, +0.71), r₆₁ = −5.98 (−5.39, −0.59), r₃₂ = +5.76 (+5.68, +0.08), r₁₂ = −5.11 (−5.41, +0.29), r₄₁ = +1.42 (+1.20, +0.23), r₅₂ = +1.42 (+1.18, +0.24), and the other independent entries are smaller.", "The largest coefficient for any polarisation of the light and direction of the field is 7.11 pm/V, for light polarised at θ = 37° from z and φ = 80° from x, and a field at θ = 31° from z and φ = 80° from x. The clamped permittivity along that field is 12.3.", "Of that coefficient, taken as positive, the electrons give +6.44 pm/V and the ions +0.67. The ions' largest part comes from the vibration at 52 cm⁻¹ (+0.27 pm/V, with its kinetic energy 62% on Te, 17% on In and 15% on Ga).", "The electrons' refractive index n at low frequency is 3.078 for light polarised at θ = 6° from z and φ = 180° from x; 3.120 at θ = 84° from z and φ = 0° from x; 3.122 along b (x lies along a, and z is normal to a and b). A field E changes the refractive index n by −n³rE/2.", "The product n³r reaches 211 pm/V, for about the same light and field as r.", "The ratio of n³r to the clamped permittivity along the field reaches 17.2 pm/V, for about the same light and field as r."]}, "run_times": {"this_property": ["r²SCAN DFPT Raman tensors and χ⁽²⁾ with their ground state (14 atoms, 48 k-points, 7×7×7 k-mesh for the density and further k-points of its own for the field's response): 86 min on 16 vCPUs (Intel Xeon).", "r²SCAN+rVV10 finite-difference Γ-point phonons with their ground state (14 atoms, 96 k-points): 6.6 min on 16 vCPUs (AMD EPYC).", "r²SCAN DFPT permittivity and Born charges with their ground state (14 atoms, 96 k-points, further k-points of its own for the field's response): 12 min on 16 vCPUs (Intel Xeon).", "Together these used 28 vCPU-hours."]}}